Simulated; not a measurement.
{"material": "amorphous Si₅₁Al₄₉ oxynitride with 8% N", "family": "silicate, aluminate and oxynitride glasses", "design": {"Al": 49, "Mg": 0, "Sr": 0, "La": 0, "Y": 0, "Sc": 0, "Ta": 0, "Ti": 0, "nitrogen": 8}, "nominal_atomic_percent": {"Si": 18.98, "Al": 18.23, "O": 57.77, "N": 5.02}, "method": "One small cell of this glass, which a learned potential quenched from the melt. r²SCAN in the DFT code relaxed the atoms without spin, in a cell whose volume the potential had set, and HSE06 was run on the result. A gap lies between a cell's highest filled and lowest empty levels at Γ, so tail and defect states count. The formation energy is from the elements' crystals and O₂ and N₂ molecules, with no correction. The quench is many orders of magnitude faster than any real melt's, and the glass has no hydrogen or pores, so a deposited film may be denser or lighter. This composition may crystallise, unmix or lose nitrogen when it is really melted.", "check_against_measurements": "None of these values has been checked against measurements.", "atoms_in_the_cell": {"Al": 14, "N": 4, "O": 45, "Si": 15}, "shows_crystalline_order": false, "formation_energy_ev_per_atom": -2.8, "r2scan_gap_ev": 4.461, "hse06_gap_ev": 5.424, "relaxation": {"converged": true, "steps": 7, "energy_change_ev": -0.089, "largest_force_left_ev_per_angstrom": 0.025}, "structure_from_the_learned_potential": {"cubic_cell_side_angstrom": 10.038, "positions_angstrom": {"Al": [[8.135, 3.77, 5.754], [5.833, 7.882, 0.892], [9.81, 8.467, 4.354], [4.872, 5.601, 8.862], [6.368, 1.93, 2.541], [1.415, 2.174, 1.869], [7.162, 6.55, 3.537], [0.2, 5.601, 5.816], [8.495, 1.012, 5.42], [7.27, 5.004, 1.136], [5.102, 9.342, 5.793], [3.426, 1.467, 4.084], [6.086, 2.836, 0.016], [3.848, 1.233, 0.285]], "N": [[5.684, 8.086, 4.291], [2.195, 1.978, 0.301], [1.838, 5.122, 6.393], [6.758, 0.225, 5.412]], "O": [[7.636, 2.4, 4.546], [9.907, 8.474, 9.678], [4.85, 7.308, 9.502], [0.686, 8.295, 2.909], [0.598, 6.157, 8.649], [3.096, 7.311, 3.267], [2.348, 8.061, 8.625], [7.045, 3.298, 1.655], [4.736, 8.794, 1.905], [8.254, 7.262, 8.151], [4.785, 1.282, 6.362], [5.617, 5.71, 7.295], [7.037, 0.314, 2.774], [8.912, 4.97, 7.041], [2.428, 1.471, 7.727], [0.19, 3.272, 2.342], [6.405, 6.478, 1.88], [8.111, 8.101, 3.778], [3.792, 3.574, 7.034], [8.451, 5.4, 2.626], [4.701, 2.184, 8.94], [1.065, 5.633, 3.068], [2.42, 1.184, 2.771], [7.253, 8.586, 0.197], [5.181, 1.784, 1.242], [7.421, 2.231, 9.125], [5.825, 4.614, 9.943], [6.976, 5.4, 4.927], [10.028, 7.222, 5.487], [8.204, 9.907, 8.132], [3.146, 5.385, 8.901], [9.552, 4.341, 4.72], [2.669, 2.859, 4.84], [10.01, 1.436, 8.928], [4.506, 8.622, 7.207], [3.851, 9.74, 4.449], [8.444, 5.234, 9.851], [5.173, 2.089, 3.956], [8.652, 2.148, 6.785], [4.062, 9.757, 9.578], [4.323, 4.975, 5.025], [9.728, 0.049, 4.886], [6.289, 3.413, 6.191], [1.091, 3.671, 8.523], [1.726, 6.997, 0.913]], "Si": [[3.936, 8.473, 8.683], [1.421, 2.123, 8.891], [4.252, 8.449, 3.39], [3.933, 2.067, 7.543], [3.041, 4.165, 5.681], [8.899, 5.82, 8.46], [5.696, 5.001, 5.887], [9.814, 4.621, 3.094], [1.641, 7.084, 2.55], [1.162, 7.531, 9.552], [8.359, 8.602, 9.094], [1.854, 5.002, 8.086], [6.928, 9.266, 3.943], [8.534, 1.469, 8.318], [6.096, 1.923, 5.327]]}}, "structure_relaxed_by_dft": {"cubic_cell_side_angstrom": 10.038, "positions_angstrom": {"Al": [[8.142, 3.775, 5.747], [5.826, 7.896, 0.886], [9.804, 8.484, 4.353], [4.86, 5.597, 8.868], [6.375, 1.93, 2.525], [1.465, 2.191, 1.889], [7.135, 6.572, 3.543], [0.206, 5.627, 5.797], [8.493, 0.999, 5.426], [7.274, 5.002, 1.133], [5.099, 9.303, 5.798], [3.435, 1.465, 4.119], [6.083, 2.836, 0.013], [3.847, 1.231, 0.291]], "N": [[5.684, 8.048, 4.28], [2.207, 2.009, 0.302], [1.842, 5.145, 6.378], [6.741, 0.208, 5.425]], "O": [[7.64, 2.386, 4.554], [9.895, 8.452, 9.685], [4.844, 7.303, 9.502], [0.696, 8.301, 2.921], [0.596, 6.156, 8.632], [3.088, 7.305, 3.274], [2.338, 8.077, 8.653], [7.063, 3.289, 1.637], [4.734, 8.799, 1.909], [8.242, 7.257, 8.139], [4.749, 1.311, 6.33], [5.62, 5.71, 7.297], [7.024, 0.311, 2.769], [8.922, 4.972, 7.035], [2.44, 1.487, 7.733], [0.207, 3.272, 2.341], [6.408, 6.482, 1.87], [8.099, 8.123, 3.777], [3.785, 3.614, 7.049], [8.456, 5.397, 2.63], [4.706, 2.197, 8.934], [1.065, 5.638, 3.104], [2.474, 1.18, 2.77], [7.249, 8.589, 0.184], [5.19, 1.783, 1.233], [7.434, 2.228, 9.135], [5.828, 4.614, 9.941], [6.968, 5.392, 4.936], [9.989, 7.237, 5.49], [8.216, 9.904, 8.131], [3.133, 5.375, 8.906], [9.564, 4.339, 4.721], [2.66, 2.876, 4.833], [10.023, 1.425, 8.941], [4.472, 8.587, 7.199], [3.864, 9.726, 4.449], [8.444, 5.22, 9.835], [5.188, 2.093, 3.947], [8.649, 2.133, 6.792], [4.091, 9.76, 9.573], [4.324, 4.97, 5.021], [9.737, 0.072, 4.867], [6.293, 3.401, 6.2], [1.089, 3.667, 8.5], [1.715, 6.979, 0.931]], "Si": [[3.925, 8.472, 8.693], [1.428, 2.128, 8.892], [4.251, 8.429, 3.386], [3.932, 2.096, 7.538], [3.039, 4.171, 5.687], [8.892, 5.815, 8.451], [5.687, 4.991, 5.895], [9.82, 4.621, 3.091], [1.631, 7.086, 2.563], [1.155, 7.516, 9.566], [8.357, 8.589, 9.085], [1.849, 5.011, 8.069], [6.913, 9.266, 3.937], [8.539, 1.462, 8.327], [6.091, 1.909, 5.323]]}}, "run_times": ["a learned potential's quench at 7 K/ps in LAMMPS, 4 melts to a run, 4 runs (398 to 403 atoms): 4,338 to 4,440 s each on 4 vCPUs (AMD EPYC).", "a learned potential's quench of 6 small cells in LAMMPS (78 atoms): 252 s on 4 vCPUs (AMD EPYC).", "r²SCAN relaxation, 6 runs (78 to 83 atoms): 14 to 49 s each on 16 vCPUs (AMD EPYC, Intel Xeon).", "r²SCAN single point, 6 runs (78 to 83 atoms): 5 to 19 s each on 16 vCPUs (AMD EPYC, Intel Xeon).", "HSE06 single point, 6 runs (78 to 83 atoms): 11 to 47 s each on 16 vCPUs (AMD EPYC, Intel Xeon)."]}